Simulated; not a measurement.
{"property": "segregation of a dopant, solute or vacancy to a planar fault", "host": "AlP", "host_structure": "zinc-blende", "fault": "intrinsic stacking fault on (1 1 1)", "guest": "Sn on a site of P, at a charge of −1", "series": ["Guests on sites of P at the intrinsic stacking fault on (1 1 1) in zinc-blende AlP"], "definition": "A segregation energy is that of the cell with the guest at a site, less that with it at the reference, 12.2 Å from the fault's middle. A negative one means that the fault binds the guest. The cell has a uniform background of opposite charge, and no free carriers. The record is for this charge alone, which needn't be the stable one. The fault is polar: in r²SCAN an electron's potential energy steps by +0.069 eV across it, as the height rises towards the cation face. So a negative guest lies 0.069 eV higher anywhere above the fault, until free carriers screen the step. Its energies are shifted to count from the crystal on the other side, with the repeated cell's own field taken out. Every method takes r²SCAN's step, so they agree more than they otherwise would. ", "method": "r²SCAN in VASP 6.6.1, with plane waves and PAW, in a fixed periodic cell of 192 sites, in which the faults lie 25 Å apart and the guest 13.4 Å from its images. The learned potential PET-MAD, which knows no charge, relaxed 24 starts, with the guest or its neighbours pushed off each site. r²SCAN relaxed every atom, from each ideal site, shaken and without symmetry. It took the PAW files P, Al and Sn_d, and our own optimiser moved the atoms. Any Bader charges are critic2's, on VASP's grid, and any moments are within the PAW spheres. The plane waves had a cutoff of 350 eV, with Gaussian smearing of 0.01 eV, and energies are taken to zero width. The k-mesh was 2×2×1, shifted off Γ. Each final structure was run with and without spin, unless it had closed shells and a gap of over 0.4 eV, and the lower state kept. HSE06 and PBEsol repeated the main sites as single points on r²SCAN's structures, at 350 and 350 eV. The structures were scaled by 1.000 for PBEsol, which brings the pure host to that functional's own volume. HSE06 began from r²SCAN's spin, at the one k-point (¼, ¼, ¼) and with a coarser grid for the orbitals, and its energies add r²SCAN's change from those to its own mesh and grid. There is no spin–orbit coupling, and no vibration or temperature. Neighbours are listed out to 2.89 Å, or to 1.22 times the nearest one's distance if that is more. The clean fault's and the perfect crystal's values are from smaller cells, with their own meshes and cutoffs. VASP's warning BRMIX is harmless where it comes from starting a charged cell with neutral atoms' densities.", "known_errors": "No segregation energy has been checked against a measurement. Wider or longer cells moved ten guests' energies by 0.003 eV (3%) on average, and at most by 0.019. A search with about three times the starts, and harder shakes, changed one of 32 cases drawn at random by over 0.01 eV: an interstitial H, by 0.08. None of those guests had a lone pair. Any checks and tests that are quoted were made in another program, our DFT code, on like cells. On 33 cases in semiconductors, the two programs' segregation energies differed on average by 0.005 eV (2%) in r²SCAN and 0.004 (2%) in HSE06, and at most by 0.04 of 1.5 eV.", "segregation_energy_on_the_site_nearest_the_fault's_middle_eV": {"r2SCAN": -0.016, "HSE06": -0.013, "PBEsol": -0.016}, "agreement": "The methods agree on the sign. They span 0.003, or 20% of their mean size.", "lowest_site_near_the_fault": {"height_ang": -3.57, "segregation_energy_eV": {"r2SCAN": -0.017, "HSE06": -0.018, "PBEsol": -0.018}}, "sites": [{"height_ang": -0.4, "segregation_energy_eV": {"r2SCAN": -0.016, "HSE06": -0.013, "PBEsol": -0.016}, "r2SCAN": {"without_the_guest": {"stacking": "hexagonal", "neighbours_ang": "3 Al at 2.371, 1 Al at 2.377"}, "neighbours_ang": "3 Al at 2.532, 1 Al at 2.537", "move_off_the_site_ang": 0.01, "bader_charge_e": -2.0, "gap_on_a_mesh_that_misses_the_band_edges_eV": 1.33}}, {"height_ang": 2.77, "segregation_energy_eV": {"r2SCAN": 0.031, "HSE06": 0.036, "PBEsol": 0.031}, "r2SCAN": {"without_the_guest": {"stacking": "hexagonal", "neighbours_ang": "3 Al at 2.369, 1 Al at 2.377"}, "neighbours_ang": "3 Al at 2.527, 1 Al at 2.540", "move_off_the_site_ang": 0.01, "bader_charge_e": -2.0, "gap_on_a_mesh_that_misses_the_band_edges_eV": 1.32}}, {"height_ang": -3.57, "segregation_energy_eV": {"r2SCAN": -0.017, "HSE06": -0.018, "PBEsol": -0.018}, "r2SCAN": {"without_the_guest": {"stacking": "cubic", "neighbours_ang": "4 Al at 2.371"}, "neighbours_ang": "4 Al at 2.531", "move_off_the_site_ang": 0.01, "bader_charge_e": -2.0, "gap_on_a_mesh_that_misses_the_band_edges_eV": 1.36}}, {"height_ang": 5.93, "segregation_energy_eV": {"r2SCAN": 0.067}, "r2SCAN": {"without_the_guest": {"stacking": "cubic", "neighbours_ang": "4 Al at 2.369"}, "neighbours_ang": "3 Al at 2.526, 1 Al at 2.532", "move_off_the_site_ang": 0.01, "bader_charge_e": -2.0, "gap_on_a_mesh_that_misses_the_band_edges_eV": 1.34}}, {"height_ang": -9.89, "segregation_energy_eV": {"r2SCAN": 0.0}, "r2SCAN": {"without_the_guest": {"stacking": "cubic", "neighbours_ang": "4 Al at 2.369"}, "neighbours_ang": "4 Al at 2.528", "move_off_the_site_ang": 0.0, "bader_charge_e": -2.0, "gap_on_a_mesh_that_misses_the_band_edges_eV": 1.44}}, {"height_ang": 12.25, "role": "the reference", "stands_at_eV": 0.069, "r2SCAN": {"without_the_guest": {"stacking": "cubic", "neighbours_ang": "4 Al at 2.369"}, "neighbours_ang": "4 Al at 2.528", "move_off_the_site_ang": 0.0, "bader_charge_e": -2.0, "gap_on_a_mesh_that_misses_the_band_edges_eV": 1.43}}], "clean_fault_r2SCAN": {"energy_mJ_per_m2": 22.9, "expansion_along_the_normal_ang": 0.022, "volume_for_each_site_ang3": 20.5}, "perfect_crystal_r2SCAN": {"space_group": "F-43m (216)", "unstrained_cell_to_which_the_indices_refer": {"a_ang": 5.472, "b_ang": 5.472, "c_ang": 5.472, "alpha": 90.0, "beta": 90.0, "gamma": 90.0}, "bulk_modulus_at_fixed_shape_and_sites_GPa": 91, "unstrained_gap_on_its_own_denser_mesh_eV": 1.92}, "structures_r2SCAN": {"about": "The atoms are those nearest the guest, in Å from it, with z along the fault's normal.", "cell_ang": [[11.608, -6.702, 0.0], [0.0, 13.404, 0.0], [0.0, 0.0, 25.297]], "at_a_height_of_-0.4_ang": ["Sn 0.000 0.000 0.000", "Al 2.062 1.192 0.858", "Al -0.002 -2.382 0.858", "Al -2.063 1.191 0.857", "Al -0.002 0.001 -2.537", "Al 0.000 0.000 3.915", "P 3.934 0.013 0.014", "P 1.955 -3.415 0.013", "P 1.979 3.403 0.013", "P -1.980 3.402 0.013", "P -1.958 -3.416 0.013", "P -3.937 0.013 0.014", "P 1.962 1.135 -3.234", "P -0.002 -2.267 -3.234", "P -1.966 1.134 -3.234", "P 1.973 1.139 3.235", "P 0.000 -2.278 3.235", "P -1.973 1.139 3.235"], "at_the_reference": ["Sn 0.000 0.000 0.000", "Al -2.064 -1.192 0.840", "Al 0.000 2.383 0.840", "Al 2.064 -1.191 0.839", "Al 0.000 0.000 -2.531", "P 3.935 -0.008 0.001", "P 1.975 -3.403 0.001", "P -3.935 -0.009 0.001", "P -1.960 3.412 0.001", "P 1.960 3.413 0.001", "P -1.975 -3.404 0.001", "P 1.976 -1.141 3.213", "P -0.001 2.283 3.214", "P -1.978 -1.142 3.214", "P 1.965 1.134 -3.226", "P 0.000 -2.269 -3.226", "P -1.965 1.134 -3.226"]}, "run_times": ["r²SCAN relaxation of the perfect crystal, in VASP (2 atoms): 87 s on 16 vCPUs (Intel Xeon).", "r²SCAN relaxation of a fault, with single points of it and of the perfect crystal, in VASP, 2 runs (16 to 28 atoms): 332 to 987 s each on 32 vCPUs (AMD EPYC, Intel Xeon).", "a search of a guest's sites and forms on the learned potential PET-MAD (192 atoms): 149 s on 16 vCPUs (AMD EPYC).", "r²SCAN runs of the wide cell without a guest, in VASP, 2 runs (192 atoms): 659 to 2,170 s each on 32 vCPUs (AMD EPYC).", "r²SCAN relaxation and single point of a guest at one site, in VASP, 6 runs (192 atoms): 1,375 to 2,264 s each on 32 vCPUs (AMD EPYC, Intel Xeon).", "HSE06 single points on r²SCAN's structures, in VASP, 4 runs (192 atoms): 1,173 to 1,440 s each on 32 vCPUs (AMD EPYC, Intel Xeon).", "PBEsol search for the perfect crystal's volume, in VASP (2 atoms): 7 s on 16 vCPUs (Intel Xeon).", "PBEsol single points on r²SCAN's structures, in VASP, 4 runs (192 atoms): 205 to 290 s each on 32 vCPUs (AMD EPYC)."]}